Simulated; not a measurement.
{"material": "I4/mmm WSi₂(101) on Pnma LaYO₃(001)", "family": "metals on semiconductors and insulators", "design": {"substrate": "LaYO3", "film": "WSi2", "fit": 1}, "method": "One abrupt interface between two stoichiometric slabs in vacuum, at 0 K, with the film strained to the substrate. Indices are on the axes of each space group's standard setting. Each crystal was relaxed beforehand in r²SCAN+rVV10 in VASP. The learned potential PET-MAD ranked its faces and endings, and with D3 chose the arrangement, and but for magnetic metals and some other magnets set the film's thinning and inner displacements and each slab's far face, which DFT holds as they are. r²SCAN+rVV10 in our DFT code (PAW, 480 eV, dipole correction) relaxed up to 6 Å on each side of the interface, and the same atoms of each slab alone, for up to three pairs of endings. The values are those of the pair with the highest work of separation less the cost of its two cuts, which is the potential's less what the bare slabs gain in DFT. Band edges are those of the unstrained bulk crystals in HSE06, plus any spin–orbit shift from r²SCAN in VASP, lined up by the atoms' potentials in each slab's middle, and followed to the interface along any field there.", "check_against_measurements": {"summary": "The barriers were compared with published measurements on 249 pairs, whatever face was measured and with a pair's two barriers related by its measured gap, and were 0.45 eV off for electrons and 0.53 for holes (root mean square), with the largest misses on wide gaps. Their differences between two substrates under one metal beat predicting none, though for electrons only narrowly without the gaps of over 5 eV, but those between two metals on one substrate didn't: they were 0.44 eV off against 0.38, though 70% of those measured at 0.2 eV or more had the right sign. The works were compared with those of 62 pairs, mostly from liquid drops on ceramics or glass and then raised by 28% (the median by which the solid metals' calculated surface energies exceed their liquids' measured surface tensions), and were 0.76 J/m² too high on average, most of all on nitrides, SiC and diamond, and their differences were worse than predicting none (1.04 against 0.54 J/m²). The dipole is unchecked. Where two metals' barriers were calculated to differ by 0.65 eV or more, the measured difference was typically a third of that, so a ranking of metals is the calculation's, and may not hold in real contacts. The 25 electron barriers that were calculated at 0.6 eV or less, with 1.5 eV or more for holes, were 0.5 eV too low on average. About a fifth of the library was added after this comparison: most of its magnets, ordered alloys and semimetals, every crystal of over 24 atoms, and those with Pr, Nd or a noble gas. Eleven electron barriers with those metals, seven of them Cr's, were then 0.77 eV off, or 0.43 without Cr on BN, which was 2.2 eV too low. Three more were stopped unfinished.", "properties": {"electron barrier": {"bar": "missed, with an error in a change of substrate of 0.63 eV, against a bar of 0.40 and 1.31 for predicting no change", "least_change_taken_as_resolved": "0.65 eV"}, "hole barrier": {"bar": "missed, with an error in a change of substrate of 0.80 eV, against a bar of 0.40 and 1.71 for predicting no change", "least_change_taken_as_resolved": "0.8 eV"}}, "failed": {"a barrier's change between two metals on one substrate": "an error of 0.44 eV, against a bar of 0.40 and 0.38 for predicting no change", "work of separation": "an error in a change of 1.04 J/m², against a bar of 0.45 and 0.54 for predicting no change"}}, "known_limit": "Against measurements of liquid metals on crystals with a gap, this method's works of separation did worse than predicting no change. They are those of ideal, clean faces, and can be many times the measured ones, above all on diamond, SiC and nitrides.", "warnings": ["Nothing tests how far the two crystals would react in time, or whether this interface could be grown. Other faces, endings or oxygen contents can give very different values."], "substrate": {"formula": "LaYO3", "space_group": "Pnma", "lattice_lengths_A": [6.075, 8.487, 5.868], "face": "(001)", "cells_in_the_ending": 1, "outer_planes_before_relaxing": "O₂, O at 0.4 Å, La₂Y₂ at 1.1 Å, O at 1.9 Å", "on_the_relaxed_bare_face": "each element's outermost atom lies at a depth of 0.0 Å for O, 0.6 Å for La and 0.8 Å for Y", "hse06_gap_eV": 6.36, "r2scan_rvv10_gap_without_spin_orbit_coupling_eV": 4.99, "spin_orbit_coupling_included": true, "bare_ionisation_energy_eV": 5.89, "bare_electron_affinity_eV": -0.47}, "film": {"formula": "WSi2", "space_group": "I4/mmm", "lattice_lengths_A": [3.204, 3.204, 7.795], "face": "(101)", "cells_in_the_ending": 1, "outer_planes_before_relaxing": "Si, W at 1.0 Å, Si at 2.0 Å, Si at 3.0 Å", "on_the_relaxed_bare_face": "each element's outermost atom lies at a depth of 0.0 Å for Si and 1.0 Å for W", "note": "The lattice lengths are the unstrained crystal's, and the bare levels the strained film's.", "bare_work_function_eV": 5.17}, "fit": "8 cells of WSi₂(101) on 2 of LaYO₃(001), with [1-3-1] along [100], in 103.1 Å² and 236 atoms; the film is strained by +0.5% and −5.0% in the plane and +1.5% along its normal", "values": {"electron_barrier_eV": 2.74, "hole_barrier_eV": 3.62, "work_of_separation_J_per_m2": 1.71, "shortest_distance_across_A": 1.7, "interface_dipole_eV": 2.9}, "standard_errors": {}, "definitions": {"electron_barrier_eV": "The substrate's conduction edge less the Fermi level.", "hole_barrier_eV": "The Fermi level less the substrate's valence edge.", "work_of_separation_J_per_m2": "The energy to part the interface into two relaxed slabs, with the film still strained.", "shortest_distance_across_A": "The shortest distance between an atom of the substrate and one of the film.", "interface_dipole_eV": "How far joining raises the film's levels against the substrate's, from where a common vacuum level puts them."}, "search": ["the learned potential PET-MAD, with D3's dispersion, relaxed 32 placings, and has a work of separation of 1.74 J/m² for this one", "LaYO₃ ends, before relaxing and in one cell of its face, in O₂, O at 0.4 Å, La₂Y₂ at 1.1 Å, O at 1.9 Å", "WSi₂ ends, before relaxing and in one cell of its face, in Si, W at 1.0 Å, Si at 2.0 Å, Si at 3.0 Å"], "other_endings": [], "bonding": "shortest distance across 1.70 Å (Si–O, the film's atom first); contacts within 1.17 times their covalent radii and 0.7 Å of both atoms' shortest: Si–O 4.8 per nm² at 1.70–1.75 Å, W–O 1.0 per nm² at 2.29 Å, Si–Y 2.9 per nm² at 2.94–3.33 Å, Si–La 2.9 per nm² at 2.95–3.49 Å, W–Y 1.0 per nm² at 3.56 Å, W–La 1.9 per nm² at 3.66–3.90 Å", "structure": {"cell_A": [[6.075, 0.0, 0.0], [0.0, 16.974, 0.0], [0.0, 0.0, 44.8]], "symbols": "O O O La Y Y La O O O O O O La Y Y La O O O O O O La Y Y La O O O O O O La Y Y La O O O O O O La Y Y La O O O O O O La Y Y La O O O O O O La Y Y La O O O O O O La Y Y La O O O O O O La Y Y La O O O O O O La Y Y La O O O O O O La Y Y La O O O O O O La Y Y La O O O O O O La Y Y La O O O O O O La Y Y La O O O Si W Si Si W Si Si W Si Si W Si Si W Si Si W Si Si W Si Si W Si Si W Si Si W Si Si W Si Si W Si Si W Si Si W Si Si W Si Si W Si Si W Si Si W Si Si W Si Si W Si Si W Si Si W Si Si W Si Si W Si Si W Si Si W Si Si W Si Si W Si Si W Si Si W Si Si W Si Si W Si", "substrate_atoms": 140, "positions_from_the_learned_potential_A": [[2.26, 4.06, 6.53], [2.26, 0.18, 6.53], [0.55, 6.37, 6.94], [3.26, 2.12, 7.23], [0.22, 16.95, 7.39], [0.23, 4.27, 7.39], [2.94, 6.37, 7.05], [5.65, 2.12, 7.53], [4.31, 4.89, 8.43], [4.3, 7.84, 8.42], [1.01, 4.53, 9.35], [1.01, 8.21, 9.35], [2.72, 2.12, 9.47], [5.75, 6.36, 10.11], [3.07, 16.95, 10.2], [3.07, 4.26, 10.2], [0.36, 2.12, 10.38], [3.39, 6.37, 10.99], [4.9, 3.66, 11.36], [4.9, 0.59, 11.36], [1.86, 3.66, 12.04], [1.86, 0.59, 12.04], [0.36, 6.37, 12.4], [3.34, 2.12, 13.08], [0.0, 0.0, 13.17], [0.0, 4.24, 13.17], [2.74, 6.37, 13.26], [5.71, 2.12, 13.93], [4.22, 4.83, 14.29], [4.22, 7.9, 14.29], [1.18, 4.83, 14.98], [1.18, 7.9, 14.98], [2.67, 2.12, 15.34], [5.77, 6.37, 16.01], [3.04, 0.0, 16.1], [3.04, 4.24, 16.1], [0.3, 2.12, 16.2], [3.4, 6.37, 16.87], [4.9, 3.66, 17.23], [4.9, 0.59, 17.23], [1.86, 3.66, 17.91], [1.86, 0.59, 17.91], [0.36, 6.37, 18.27], [3.34, 2.12, 18.94], [0.0, 0.0, 19.04], [0.0, 4.24, 19.04], [2.74, 6.37, 19.13], [5.71, 2.12, 19.8], [4.22, 4.83, 20.16], [4.22, 7.9, 20.16], [1.18, 4.87, 20.81], [1.22, 7.89, 20.8], [2.64, 2.1, 21.25], [5.74, 6.42, 21.79], [3.01, 16.96, 21.98], [2.98, 4.2, 21.9], [0.2, 2.1, 22.15], [3.38, 6.32, 22.56], [4.71, 3.68, 23.3], [4.81, 0.63, 23.24], [1.73, 3.77, 23.76], [1.62, 0.73, 23.74], [0.41, 6.34, 24.11], [3.18, 2.16, 24.77], [6.04, 16.94, 25.06], [6.01, 4.35, 24.97], [2.74, 6.35, 24.69], [5.55, 2.21, 25.59], [4.56, 5.4, 26.37], [4.18, 7.94, 26.12], [2.26, 12.55, 6.53], [2.26, 8.67, 6.53], [0.55, 14.85, 6.94], [3.26, 10.61, 7.23], [0.22, 8.47, 7.39], [0.23, 12.75, 7.39], [2.94, 14.85, 7.05], [5.65, 10.61, 7.53], [4.31, 13.38, 8.43], [4.3, 16.33, 8.42], [1.01, 13.01, 9.35], [1.01, 16.69, 9.35], [2.72, 10.61, 9.47], [5.75, 14.85, 10.11], [3.07, 8.47, 10.2], [3.07, 12.75, 10.2], [0.36, 10.61, 10.38], [3.39, 14.85, 10.99], [4.9, 12.14, 11.36], [4.9, 9.07, 11.36], [1.86, 12.14, 12.04], [1.86, 9.07, 12.04], [0.36, 14.85, 12.4], [3.34, 10.61, 13.08], [0.0, 8.49, 13.17], [0.0, 12.73, 13.17], [2.74, 14.85, 13.26], [5.71, 10.61, 13.93], [4.22, 13.32, 14.29], [4.22, 16.39, 14.29], [1.18, 13.32, 14.98], [1.18, 16.39, 14.98], [2.67, 10.61, 15.34], [5.77, 14.85, 16.01], [3.04, 8.49, 16.1], [3.04, 12.73, 16.1], [0.3, 10.61, 16.2], [3.4, 14.85, 16.87], [4.9, 12.14, 17.23], [4.9, 9.07, 17.23], [1.86, 12.14, 17.91], [1.86, 9.07, 17.91], [0.36, 14.85, 18.27], [3.34, 10.61, 18.94], [0.0, 8.49, 19.04], [0.0, 12.73, 19.04], [2.74, 14.85, 19.13], [5.71, 10.61, 19.8], [4.22, 13.32, 20.16], [4.22, 16.39, 20.16], [1.24, 13.3, 20.85], [1.19, 16.34, 20.86], [2.72, 10.62, 21.37], [5.84, 14.78, 21.97], [3.04, 8.49, 21.92], [3.11, 12.77, 21.97], [0.25, 10.68, 22.08], [3.42, 14.88, 22.79], [5.2, 12.51, 22.89], [5.06, 8.73, 22.88], [2.17, 12.25, 23.95], [2.14, 8.67, 24.01], [0.48, 14.86, 24.3], [3.5, 10.54, 24.81], [0.07, 8.42, 24.8], [0.29, 12.63, 25.02], [2.95, 14.67, 25.05], [5.82, 10.56, 24.66], [4.28, 12.82, 25.7], [3.73, 16.85, 25.75], [3.84, 16.17, 38.27], [2.34, 1.04, 37.27], [4.63, 0.75, 36.36], [4.62, 15.3, 35.36], [3.11, 0.16, 34.32], [5.39, 16.83, 33.34], [3.87, 1.67, 32.33], [3.87, 16.22, 31.37], [2.36, 1.07, 30.31], [4.63, 0.74, 29.32], [0.82, 0.42, 28.4], [3.14, 0.19, 27.34], [0.05, 1.32, 38.27], [4.62, 3.16, 37.27], [0.83, 2.87, 36.36], [0.82, 0.45, 35.36], [5.38, 2.28, 34.32], [1.6, 1.98, 33.34], [0.08, 3.78, 32.32], [0.08, 1.37, 31.35], [4.67, 3.18, 30.29], [0.85, 2.89, 29.26], [3.13, 2.55, 28.39], [5.42, 2.24, 27.31], [4.6, 5.56, 38.27], [3.1, 7.41, 37.27], [5.39, 7.11, 36.36], [5.38, 4.69, 35.36], [3.87, 6.52, 34.32], [0.08, 6.22, 33.34], [4.63, 8.02, 32.34], [4.65, 5.6, 31.33], [3.15, 7.43, 30.3], [5.42, 7.12, 29.29], [1.66, 6.83, 28.37], [3.93, 6.69, 27.33], [2.33, 3.44, 38.27], [0.83, 5.28, 37.27], [3.11, 4.99, 36.36], [3.1, 2.57, 35.36], [1.59, 4.4, 34.32], [3.87, 4.1, 33.34], [2.36, 5.9, 32.33], [2.37, 3.49, 31.34], [0.87, 5.3, 30.29], [3.13, 4.99, 29.29], [5.42, 4.68, 28.34], [1.69, 4.43, 27.34], [0.81, 7.69, 38.27], [5.38, 9.53, 37.27], [1.59, 9.23, 36.36], [1.58, 6.81, 35.36], [0.07, 8.64, 34.32], [2.36, 8.34, 33.34], [0.83, 10.15, 32.36], [0.85, 7.72, 31.36], [5.4, 9.55, 30.35], [1.66, 9.29, 29.43], [3.91, 9.0, 28.39], [0.31, 8.82, 27.59], [5.36, 11.93, 38.27], [3.86, 13.77, 37.27], [0.07, 13.48, 36.36], [0.06, 11.06, 35.36], [4.63, 12.89, 34.32], [0.84, 12.59, 33.34], [5.38, 14.4, 32.35], [5.38, 11.97, 31.39], [3.86, 13.81, 30.35], [0.04, 13.52, 29.38], [2.29, 13.19, 28.46], [4.54, 12.92, 27.41], [3.08, 9.81, 38.27], [1.59, 11.65, 37.27], [3.87, 11.36, 36.36], [3.86, 8.93, 35.36], [2.35, 10.77, 34.32], [4.63, 10.47, 33.34], [3.1, 12.28, 32.36], [3.12, 9.85, 31.37], [1.59, 11.7, 30.39], [3.83, 11.38, 29.35], [0.05, 11.13, 28.49], [2.26, 10.83, 27.47], [1.57, 14.05, 38.27], [0.07, 15.89, 37.27], [2.35, 15.6, 36.36], [2.34, 13.18, 35.36], [0.83, 15.01, 34.32], [3.12, 14.71, 33.34], [1.59, 16.52, 32.34], [1.59, 14.1, 31.38], [0.08, 15.93, 30.35], [2.33, 15.61, 29.32], [4.62, 15.3, 28.46], [0.79, 14.99, 27.41]], "relaxed_positions_A": [[2.26, 4.06, 6.53], [2.26, 0.18, 6.53], [0.55, 6.37, 6.94], [3.26, 2.12, 7.23], [0.22, 16.95, 7.39], [0.23, 4.27, 7.39], [2.94, 6.37, 7.05], [5.65, 2.12, 7.53], [4.31, 4.89, 8.43], [4.3, 7.84, 8.42], [1.01, 4.53, 9.35], [1.01, 8.21, 9.35], [2.72, 2.12, 9.47], [5.75, 6.36, 10.11], [3.07, 16.95, 10.2], [3.07, 4.26, 10.2], [0.36, 2.12, 10.38], [3.39, 6.37, 10.99], [4.9, 3.66, 11.36], [4.9, 0.59, 11.36], [1.86, 3.66, 12.04], [1.86, 0.59, 12.04], [0.36, 6.37, 12.4], [3.34, 2.12, 13.08], [0.0, 0.0, 13.17], [0.0, 4.24, 13.17], [2.74, 6.37, 13.26], [5.71, 2.12, 13.93], [4.22, 4.83, 14.29], [4.22, 7.9, 14.29], [1.18, 4.83, 14.98], [1.18, 7.9, 14.98], [2.67, 2.12, 15.34], [5.77, 6.37, 16.01], [3.04, 0.0, 16.1], [3.04, 4.24, 16.1], [0.3, 2.12, 16.2], [3.4, 6.37, 16.87], [4.9, 3.66, 17.23], [4.9, 0.59, 17.23], [1.86, 3.66, 17.91], [1.86, 0.59, 17.91], [0.36, 6.37, 18.27], [3.34, 2.12, 18.94], [0.0, 0.0, 19.04], [0.0, 4.24, 19.04], [2.74, 6.37, 19.13], [5.71, 2.12, 19.8], [4.22, 4.83, 20.16], [4.22, 7.9, 20.16], [1.13, 4.78, 20.86], [1.26, 7.84, 20.74], [2.66, 2.1, 21.24], [5.73, 6.43, 21.79], [3.0, 16.96, 21.99], [2.98, 4.18, 21.89], [0.2, 2.15, 22.18], [3.32, 6.33, 22.5], [4.6, 3.77, 23.45], [4.82, 0.64, 23.22], [1.66, 3.77, 23.8], [1.6, 0.73, 23.71], [0.37, 6.32, 24.11], [3.14, 2.12, 24.82], [6.01, 16.95, 25.06], [5.93, 4.38, 25.11], [2.66, 6.15, 24.6], [5.55, 2.2, 25.6], [4.69, 5.66, 26.56], [3.97, 7.86, 25.5], [2.26, 12.55, 6.53], [2.26, 8.67, 6.53], [0.55, 14.85, 6.94], [3.26, 10.61, 7.23], [0.22, 8.47, 7.39], [0.23, 12.75, 7.39], [2.94, 14.85, 7.05], [5.65, 10.61, 7.53], [4.31, 13.38, 8.43], [4.3, 16.33, 8.42], [1.01, 13.01, 9.35], [1.01, 16.69, 9.35], [2.72, 10.61, 9.47], [5.75, 14.85, 10.11], [3.07, 8.47, 10.2], [3.07, 12.75, 10.2], [0.36, 10.61, 10.38], [3.39, 14.85, 10.99], [4.9, 12.14, 11.36], [4.9, 9.07, 11.36], [1.86, 12.14, 12.04], [1.86, 9.07, 12.04], [0.36, 14.85, 12.4], [3.34, 10.61, 13.08], [0.0, 8.49, 13.17], [0.0, 12.73, 13.17], [2.74, 14.85, 13.26], [5.71, 10.61, 13.93], [4.22, 13.32, 14.29], [4.22, 16.39, 14.29], [1.18, 13.32, 14.98], [1.18, 16.39, 14.98], [2.67, 10.61, 15.34], [5.77, 14.85, 16.01], [3.04, 8.49, 16.1], [3.04, 12.73, 16.1], [0.3, 10.61, 16.2], [3.4, 14.85, 16.87], [4.9, 12.14, 17.23], [4.9, 9.07, 17.23], [1.86, 12.14, 17.91], [1.86, 9.07, 17.91], [0.36, 14.85, 18.27], [3.34, 10.61, 18.94], [0.0, 8.49, 19.04], [0.0, 12.73, 19.04], [2.74, 14.85, 19.13], [5.71, 10.61, 19.8], [4.22, 13.32, 20.16], [4.22, 16.39, 20.16], [1.27, 13.35, 20.81], [1.2, 16.37, 20.84], [2.72, 10.64, 21.29], [5.83, 14.8, 21.94], [3.04, 8.51, 21.91], [3.1, 12.76, 21.98], [0.28, 10.64, 22.13], [3.39, 14.89, 22.8], [5.22, 12.57, 22.86], [5.11, 8.69, 22.76], [2.07, 12.21, 23.9], [1.92, 8.9, 23.79], [0.45, 14.89, 24.29], [3.35, 10.48, 24.91], [-0.01, 8.43, 24.74], [0.16, 12.66, 24.91], [2.92, 14.7, 25.07], [5.64, 10.57, 24.61], [4.21, 12.82, 25.75], [3.75, 16.89, 25.73], [3.92, 16.13, 38.42], [2.42, 1.0, 37.42], [4.7, 0.7, 36.51], [4.69, 15.26, 35.51], [3.18, 0.11, 34.47], [5.46, 16.79, 33.49], [3.94, 1.62, 32.46], [3.94, 16.18, 31.49], [2.44, 1.0, 30.42], [4.72, 0.68, 29.38], [0.91, 0.4, 28.46], [3.24, 0.1, 27.39], [0.12, 1.28, 38.42], [4.69, 3.12, 37.42], [0.91, 2.82, 36.51], [0.89, 0.4, 35.51], [5.46, 2.23, 34.47], [1.67, 1.93, 33.49], [0.15, 3.73, 32.46], [0.16, 1.32, 31.47], [4.75, 3.13, 30.41], [0.92, 2.81, 29.35], [3.21, 2.51, 28.46], [5.49, 2.22, 27.33], [4.67, 5.52, 38.42], [3.18, 7.36, 37.42], [5.46, 7.07, 36.51], [5.45, 4.65, 35.51], [3.94, 6.48, 34.47], [0.15, 6.18, 33.49], [4.7, 7.97, 32.48], [4.72, 5.55, 31.48], [3.22, 7.36, 30.44], [5.48, 7.03, 29.41], [1.74, 6.8, 28.46], [3.93, 7.1, 27.05], [2.4, 3.4, 38.42], [0.9, 5.24, 37.42], [3.18, 4.95, 36.51], [3.17, 2.52, 35.51], [1.66, 4.36, 34.47], [3.95, 4.06, 33.49], [2.42, 5.85, 32.46], [2.45, 3.43, 31.44], [0.93, 5.24, 30.4], [3.23, 4.95, 29.4], [5.5, 4.63, 28.44], [1.76, 4.4, 27.48], [0.88, 7.64, 38.42], [5.45, 9.48, 37.42], [1.66, 9.19, 36.51], [1.65, 6.77, 35.51], [0.14, 8.6, 34.47], [2.43, 8.3, 33.49], [0.9, 10.1, 32.5], [0.92, 7.67, 31.49], [5.5, 9.51, 30.52], [1.7, 9.19, 29.51], [4.0, 8.99, 28.62], [0.23, 8.68, 27.66], [5.43, 11.89, 38.42], [3.93, 13.73, 37.42], [0.15, 13.43, 36.51], [0.13, 11.01, 35.51], [4.7, 12.84, 34.47], [0.91, 12.54, 33.49], [5.45, 14.36, 32.48], [5.46, 11.92, 31.52], [3.95, 13.75, 30.49], [0.11, 13.43, 29.45], [2.38, 13.14, 28.6], [4.57, 12.89, 27.45], [3.16, 9.76, 38.42], [1.66, 11.61, 37.42], [3.94, 11.31, 36.51], [3.93, 8.89, 35.51], [2.42, 10.72, 34.47], [4.71, 10.42, 33.49], [3.17, 12.23, 32.5], [3.19, 9.79, 31.51], [1.66, 11.62, 30.51], [3.94, 11.37, 29.49], [0.11, 11.04, 28.54], [2.39, 10.76, 27.69], [1.64, 14.01, 38.42], [0.14, 15.85, 37.42], [2.42, 15.55, 36.51], [2.41, 13.13, 35.51], [0.9, 14.96, 34.47], [3.19, 14.66, 33.49], [1.66, 16.48, 32.47], [1.66, 14.05, 31.5], [0.15, 15.88, 30.46], [2.4, 15.55, 29.41], [4.69, 15.24, 28.56], [0.84, 14.92, 27.53]], "largest_force_eV_per_A": 0.035}, "run_times": ["structure search with the learned potential PET-MAD and D3 (236 atoms): 502 s on 16 vCPUs (AMD EPYC).", "r²SCAN+rVV10 potentials and edges of a bulk crystal in our DFT code (20 atoms): 8 s on 16 vCPUs (AMD EPYC).", "HSE06 band edges of a bulk crystal in our DFT code (20 atoms): 29 s on 60 vCPUs (AMD EPYC).", "r²SCAN+rVV10 relaxation of a slab in our DFT code, 4 runs (96 to 236 atoms): 253 to 3,840 s each on 16 vCPUs (AMD EPYC, Intel Xeon).", "r²SCAN+rVV10 single point of a slab in our DFT code (236 atoms): 458 s on 60 vCPUs (Intel Xeon).", "r²SCAN+rVV10 single point of a slab in our DFT code, 2 runs (96 to 140 atoms): 64 to 161 s each on 16 vCPUs (AMD EPYC)."]}